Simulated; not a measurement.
{"property": "ideal shear strength", "host": "InAs", "host_structure": "zinc-blende", "load": "shear on (1 1 0) along [1 -1 0]", "series": ["Ideal strengths of zinc-blende InAs", "The ideal strength of zinc-blende crystals in shear on (1 1 0) along [1 -1 0]"], "definition": "The crystal's (1 1 0) planes, whose normal is z, are sheared evenly towards [1 -1 0], which is x, with its atoms and the other five stresses relaxed. The ideal strength is the first peak of the true stress against the engineering strain, along a path that keeps the cell's periodicity and the symmetry that the load leaves. It is an upper bound for a crystal with no defects, and real ones usually fail far below it.", "method": "r²SCAN, PBEsol and RPBE each relaxed the crystal and followed its own path, in VASP 6.6.1 (a patched build), in a cell of 2 atoms with 4,096 k-points and Gaussian smearing of 0.1 eV. All values are from plane waves to 600 eV and the PAW datasets In_d_GW and As_d. Stresses were corrected for the basis's Pulay stress. An optimiser of ours relaxed whatever the load's symmetry leaves free, until what was left should change the stress by about 1% or 0.02 GPa, though a point, even the peak, can be some 6% high where the crystal is about to give way. The highest point was then nudged, within that symmetry, and relaxed again more tightly. A fall of under 2% or 0.03 GPa isn't counted as a peak. The peak is the highest calculated point, so its strain can be off by half a step, and its stress can be about 2% low. HSE06 is a single point at r²SCAN's peak, on 125 k-points. Its stress is the slope of its energy along that path, with r²SCAN's change to the finer mesh added, so it only estimates its own peak. The runs had no spin, and at the highest stress a start from parallel moments found no lower state. r²SCAN's path was tested near its highest stress, and further back if it was unstable there. The test took the phonons by finite displacements (Phonopy), at the 8 wavevectors of a supercell of 16 atoms with 108 k-points, and long waves in every direction from the elastic constants under that stress. It misses instabilities at other wavevectors, and any that has healed by that strain. Wavevectors are in the conventional cell's reciprocal vectors. Gaps are those on the k-mesh. There is no spin–orbit coupling, zero-point motion or temperature.", "known_errors": "On the cases calculated so far, the main method missed its check against published measurements, most of them taken from abstracts or at second hand: a crystal's lowest limit in shear differed from the stress at an indenter's first pop-in by 38% (1.9 GPa) at the median of 22 crystals, and was the higher in 12, and the order was right in 83% of the pairs whose measurements differ by over 30%. In a sample of cases, a finer k-mesh with less smearing moved most peaks by under 1%, but several metals' by up to 7%. Where a curve pauses, the mesh can also decide whether that pause counts as the first peak, and so change the value severalfold. Single points in a second code, our DFT code, on the same structures gave most peak stresses within 2%, and all over 1 GPa within 6%. Where PBEsol's peak was estimated in the same way as HSE06's, as a test, it missed that functional's own by 1% at the median, but by over 10% in a few cases.", "doubts": ["Some of these results are doubtful; see the notes after them."], "peak_stress_GPa": {"r2SCAN": 4.66, "PBEsol": 3.59, "RPBE": 4.04, "HSE06": 5.04}, "agreement": "The methods span 1.45 GPa, or 33% of their mean size.", "strain_at_the_peak_percent": {"r2SCAN": 42.0, "PBEsol": 31.5, "RPBE": 38.5}, "how_the_path_ends": {"r2SCAN, PBEsol and RPBE": "The stress passes through a smooth peak."}, "earlier_instability": "In r²SCAN no tested phonon or long wave is clearly unstable at a strain of 38.5%, where the stress is 98% of its highest.", "peak_stress_over_modulus_under_this_load_r2SCAN": 0.248, "unstrained_crystal": {"space_group": "F-43m (216)", "conventional_cell_to_which_the_indices_refer": {"r2SCAN": {"a_ang": 6.11}, "PBEsol": {"a_ang": 6.086}, "RPBE": {"a_ang": 6.255}}, "modulus_under_this_load_from_the_elastic_constants_r2SCAN_GPa": 18.7, "the_same_from_a_parabola_through_the_path's_first_three_points_r2SCAN_GPa": 18.7, "structure_r2SCAN": {"cell_ang": [[-2.16, -3.055, 2.16], [2.16, -3.055, 2.16], [0.0, 0.0, 4.32]], "atoms_ang": ["In 0.000 0.000 0.000", "As 0.000 -1.528 2.160"]}}, "path_r2SCAN": {"columns": ["strain_percent", "stress_GPa", "energy_meV_per_atom", "volume_change_percent", "strain_along_z_percent", "the_In–As_bond_that_stretches_most_ang", "gap_eV"], "rows": ["0.0 | 0.0 | 0.0 | 0.0 | 0.0 | 2.646 | 0.0", "1.4 | 0.26 | 0.3 | 0.0 | 0.0 | 2.646 | 0.0", "3.5 | 0.65 | 2.0 | 0.0 | -0.1 | 2.646 | 0.0", "7.0 | 1.28 | 8.1 | -0.1 | -0.3 | 2.647 | 0.0", "10.5 | 1.87 | 18.1 | -0.3 | -0.6 | 2.65 | 0.14", "14.0 | 2.41 | 31.7 | -0.5 | -1.2 | 2.653 | 0.14", "17.5 | 2.88 | 48.8 | -0.9 | -1.8 | 2.656 | 0.13", "21.0 | 3.3 | 68.9 | -1.3 | -2.6 | 2.661 | 0.12", "24.5 | 3.66 | 91.8 | -1.9 | -3.5 | 2.665 | 0.11", "28.0 | 3.98 | 117.3 | -2.6 | -4.4 | 2.671 | 0.11", "31.5 | 4.26 | 145.1 | -3.4 | -5.5 | 2.676 | 0.0", "35.0 | 4.46 | 175.1 | -4.3 | -6.7 | 2.682 | 0.0", "38.5 | 4.58 | 206.5 | -5.4 | -7.9 | 2.688 | 0.0", "42.0 | 4.66 | 239.0 | -6.6 | -9.3 | 2.693 | 0.0", "45.5 | 4.64 | 272.1 | -7.9 | -10.7 | 2.698 | 0.0", "49.0 | 4.64 | 305.8 | -9.2 | -12.0 | 2.704 | 0.0", "52.5 | 4.41 | 339.6 | -10.7 | -13.4 | 2.709 | 0.0"]}, "tests_of_stability_r2SCAN": {"columns": ["strain_percent", "lowest_phonon", "stiffness_of_the_softest_long_wave_GPa"], "rows": ["38.5 | 0.56 THz at q = (0, 0, 1) | 1.8"]}, "path_PBEsol_strain_percent_and_stress_GPa": "0.0 0.0; 1.4 0.24; 3.5 0.6; 7.0 1.19; 10.5 1.72; 14.0 2.21; 17.5 2.63; 21.0 2.98; 24.5 3.26; 28.0 3.48; 31.5 3.59; 35.0 3.58; 38.5 3.52", "path_RPBE_strain_percent_and_stress_GPa": "0.0 0.0; 1.4 0.23; 3.5 0.58; 7.0 1.14; 10.5 1.67; 14.0 2.15; 17.5 2.59; 21.0 2.97; 24.5 3.3; 28.0 3.57; 31.5 3.8; 35.0 3.99; 38.5 4.04; 42.0 4.03; 45.5 3.92", "at_the_highest_stress_r2SCAN": {"space_group": "C2 (5)", "stresses_xx_yy_zz_yz_xz_xy_GPa_tension_positive": [-0.01, 0.01, 0.0, 0.0, 4.66, 0.0], "bonds_in_the_cell_with_their_lengths_unstrained_and_here_ang": ["2 In–As: 2.65 to 2.69", "2 In–As: 2.65 to 2.68"], "structure": {"cell_ang": [[-1.114, -3.363, 1.96], [2.928, -3.363, 1.96], [1.815, 0.0, 3.919]], "atoms_ang": ["In 0.000 -0.036 0.000", "As 0.907 -1.645 1.960"]}}, "gaps_there_on_HSE06's_mesh_eV": {"HSE06": 0.0, "r2SCAN": 0.0}, "notes_on_the_results": {"doubts": ["The peak is far out, so a distortion that the path forbids may well set in much earlier."]}, "run_times": ["r²SCAN relaxation of the crystal, in VASP (2 atoms): 173 s on 16 vCPUs (AMD EPYC).", "r²SCAN relaxations along the path, in VASP, 4 runs (2 atoms): 1,451 to 1,611 s each on 16 vCPUs (AMD EPYC, Intel Xeon).", "r²SCAN single point at the peak, and a trial of moments, in VASP (2 atoms): 1,017 s on 16 vCPUs (AMD EPYC).", "HSE06 single point at the peak, in VASP (2 atoms): 1,127 s on 32 vCPUs (AMD EPYC).", "r²SCAN single point at the peak, in VASP (2 atoms): 23 s on 16 vCPUs (AMD EPYC).", "r²SCAN phonons and stiffness of the unstrained crystal, in VASP (32 atoms): 4,674 s on 32 vCPUs (AMD EPYC).", "r²SCAN phonons and stiffness of the strained crystal, in VASP (16 atoms): 5,708 s on 32 vCPUs (AMD EPYC).", "PBEsol relaxation of the crystal, in VASP (2 atoms): 38 s on 16 vCPUs (AMD EPYC).", "PBEsol relaxations along the path, in VASP (2 atoms): 1,340 s on 16 vCPUs (AMD EPYC).", "RPBE relaxation of the crystal, in VASP (2 atoms): 62 s on 16 vCPUs (AMD EPYC).", "RPBE relaxations along the path, in VASP, 2 runs (2 atoms): 852 to 1,254 s each on 16 vCPUs (AMD EPYC, Intel Xeon)."]}